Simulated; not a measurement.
{"formula": "Cm4Zr3TiO14", "space_group": "R-3m", "property": "orbital make-up of the electronic states", "method": {"name": "r²SCAN, with Löwdin's projections of the states", "program": "our DFT code", "known_error": "In our tests on 61 crystals, our DFT code and VASP agreed within 0.05 eV on a centre and 1 point on a share nine times in ten, but another choice of orbitals often changes a share by 10 to 60% of itself, and typically moves a centre by 0.1 eV, or by 0.3 for an early metal's d and 0.7 for a metal's p."}, "notes": ["Our DFT code projects the states on free atoms' orbitals, made orthogonal by Löwdin's method, and our own script averages over energy, so counts and shares are approximate.", "A shell's centre is the mean energy of the middle 80% of its filled states, over all its element's atoms, and its marks are the means around their 10% and 90% points. Its count includes its share of the bonds, so a formally empty shell has one too.", "What a shell has below the lowest energy that is counted, as in the 2s bands of N, O and F, is left out, so its count can be short.", "Energies are from the valence-band top, and states are counted down to −12 eV. A shell may have gaps between its marks, so its centre is a mean and needn't be a level. Weight in a distant band can pull a mark far out, and the centre too.", "In reality the 5f states of Cm are much changed by spin–orbit coupling and by correlation, which are left out, so their figures are only a rough guide.", "The shares of the highest filled and the lowest empty state are means over any states that are degenerate with them. Those within 0.3 eV can differ, since a flatter band nearby can outweigh that state.", "The rest of the states lies in shells that aren't named, such as most elements' outer s, or in no orbital, as between the atoms. Most metals' empty p shells aren't projected on, so their neighbours' counts and shares take in part of that weight.", "The d shell of Cm is wide enough to take in part of the neighbours' states, so its weight in the filled states can be too high.", "The remaining notes are on the crystal's structure and ground state.", "Nearly all the compounds of Cm from which the hull is built are copies of like elements' compounds, so a missing competing phase is likelier than usual.", "The gap in r²SCAN is typically 20 to 30% too narrow, by our tests.", "With spin–orbit coupling a gap in r²SCAN is usually too narrow, so it needn't be nearer the real one than the gap without.", "r²SCAN can choose the wrong magnetic order, or give one to a crystal that really has none."], "structure": {"cell": {"a": 7.48, "c": 18.34}, "sites": [["Cm", "3a", 0, 0, 0], ["Cm", "9d", 0.5, 0, 0.5], ["Zr", "9e", 0.5, 0, 0], ["Ti", "3b", 0, 0, 0.5], ["O", "6c", 0, 0, 0.1258], ["O", "18h", 0.1313, 0.8687, 0.4447], ["O", "18h", 0.1406, 0.8594, 0.698]], "relaxed_in": "r²SCAN", "starting_structure": "a guess, made by putting other elements into another crystal's structure, with its cell estimated from like compounds, by learned potentials and a fit to DFT's volumes"}, "values": {"filled_shells": {"Cm 6d": {"electrons_per_atom": 1.1, "centre_eV": -3.58, "lower_mark_eV": -4.7, "upper_mark_eV": -1.7}, "Cm 5f": {"electrons_per_atom": 7.1, "centre_eV": -1.25, "lower_mark_eV": -2.6, "upper_mark_eV": -0.5}, "Zr 4d": {"electrons_per_atom": 1.7, "centre_eV": -3.96, "lower_mark_eV": -4.9, "upper_mark_eV": -2.2}, "Ti 3d": {"electrons_per_atom": 1.9, "centre_eV": -3.7, "lower_mark_eV": -4.6, "upper_mark_eV": -2.1}, "O 2p": {"electrons_per_atom": 4.9, "centre_eV": -2.93, "lower_mark_eV": -4.5, "upper_mark_eV": -1.2}}, "shares_within_0.3_eV_of_the_valence_band_top_percent": {"Cm 5f": 57, "O 2p": 39, "Cm 6d": 1, "the rest": 2}, "shares_within_0.3_eV_of_the_conduction_band_bottom_percent": {"Ti 3d": 76, "O 2p": 11, "Cm 5f": 3, "Zr 4d": 3, "Cm 6d": 2, "the rest": 5}, "shares_of_the_highest_filled_state_percent": {"Cm 5f": 49, "O 2p": 48, "Cm 6d": 1, "the rest": 2}, "shares_of_the_lowest_empty_state_percent": {"Ti 3d": 65, "O 2p": 9, "Zr 4d": 8, "Cm 6d": 1, "the rest": 17}}, "ground_state": {"method": "r²SCAN", "program": "our DFT code", "energy_above_hull_meV_per_atom": 11, "magnetic_order": "ferrimagnetic"}, "notes_on_the_results": {"notes": ["The remaining notes are on the crystal's structure and ground state.", "Its opposed Cm moments are equal, as in an antiferromagnet, and it counts as ferrimagnetic only because no symmetry relates their sites."]}, "run_times": {"this_property": ["Our DFT code, r²SCAN single point with density of states (22 atoms, 4×4×4 k-mesh, 9×9×9 k-mesh for the density of states, spin-polarised): 94 s on 16 vCPUs (Intel Xeon)."]}}